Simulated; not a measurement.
{"material": "Fm-3m Au(111) on P6₃mc ZnO(11-20)", "family": "metals on semiconductors and insulators", "design": {"substrate": "ZnO", "film": "Au", "fit": 1}, "method": "One abrupt interface between two stoichiometric slabs in vacuum, at 0 K, with the film strained to the substrate. Indices are on the axes of each space group's standard setting. Each crystal was relaxed beforehand in r²SCAN+rVV10 in VASP. The learned potential PET-MAD ranked its faces and endings, and with D3 chose the arrangement, and but for magnetic metals and some other magnets set the film's thinning and inner displacements and each slab's far face, which DFT holds as they are. r²SCAN+rVV10 in our DFT code (PAW, 480 eV, dipole correction) relaxed up to 6 Å on each side of the interface, and the same atoms of each slab alone, for up to three pairs of endings. The values are those of the pair with the highest work of separation less the cost of its two cuts, which is the potential's less what the bare slabs gain in DFT. Band edges are those of the unstrained bulk crystals in HSE06, plus any spin–orbit shift from r²SCAN in VASP, lined up by the atoms' potentials in each slab's middle, and followed to the interface along any field there.", "check_against_measurements": {"summary": "The barriers were compared with published measurements on 249 pairs, whatever face was measured and with a pair's two barriers related by its measured gap, and were 0.45 eV off for electrons and 0.53 for holes (root mean square), with the largest misses on wide gaps. Their differences between two substrates under one metal beat predicting none, though for electrons only narrowly without the gaps of over 5 eV, but those between two metals on one substrate didn't: they were 0.44 eV off against 0.38, though 70% of those measured at 0.2 eV or more had the right sign. The works were compared with those of 62 pairs, mostly from liquid drops on ceramics or glass and then raised by 28% (the median by which the solid metals' calculated surface energies exceed their liquids' measured surface tensions), and were 0.76 J/m² too high on average, most of all on nitrides, SiC and diamond, and their differences were worse than predicting none (1.04 against 0.54 J/m²). The dipole is unchecked. Where two metals' barriers were calculated to differ by 0.65 eV or more, the measured difference was typically a third of that, so a ranking of metals is the calculation's, and may not hold in real contacts. The 25 electron barriers that were calculated at 0.6 eV or less, with 1.5 eV or more for holes, were 0.5 eV too low on average. About a fifth of the library was added after this comparison: most of its magnets, ordered alloys and semimetals, every crystal of over 24 atoms, and those with Pr, Nd or a noble gas. Eleven electron barriers with those metals, seven of them Cr's, were then 0.77 eV off, or 0.43 without Cr on BN, which was 2.2 eV too low. Three more were stopped unfinished.", "properties": {"electron barrier": {"bar": "missed, with an error in a change of substrate of 0.63 eV, against a bar of 0.40 and 1.31 for predicting no change", "least_change_taken_as_resolved": "0.65 eV"}, "hole barrier": {"bar": "missed, with an error in a change of substrate of 0.80 eV, against a bar of 0.40 and 1.71 for predicting no change", "least_change_taken_as_resolved": "0.8 eV"}}, "failed": {"a barrier's change between two metals on one substrate": "an error of 0.44 eV, against a bar of 0.40 and 0.38 for predicting no change", "work of separation": "an error in a change of 1.04 J/m², against a bar of 0.45 and 0.54 for predicting no change"}}, "warnings": ["Nothing tests how far the two crystals would react in time, or whether this interface could be grown. Other faces, endings or oxygen contents can give very different values."], "caution": "Some of these results are doubtful; see the notes after them.", "substrate": {"formula": "ZnO", "space_group": "P6_3mc", "lattice_lengths_A": [3.232, 3.232, 5.202], "face": "(11-20)", "cells_in_the_ending": 1, "outer_planes_before_relaxing": "Zn₂O₂, Zn₂O₂ at 1.6 Å", "on_the_relaxed_bare_face": "each element's outermost atom lies at a depth of 0.0 Å for O and 0.2 Å for Zn", "hse06_gap_eV": 2.52, "r2scan_rvv10_gap_without_spin_orbit_coupling_eV": 1.19, "spin_orbit_coupling_included": true, "bare_ionisation_energy_eV": 7.15, "bare_electron_affinity_eV": 4.62}, "film": {"formula": "Au", "space_group": "Fm-3m", "lattice_lengths_A": [4.112, 4.112, 4.112], "face": "(111)", "cells_in_the_ending": 1, "outer_planes_before_relaxing": "Au, Au at 2.4 Å", "note": "The lattice lengths are the unstrained crystal's, and the bare levels the strained film's.", "bare_work_function_eV": 5.33}, "fit": "4 cells of Au(111) on 1 of ZnO(11-20), with [1-21] along [0001], in 29.1 Å² and 76 atoms; the film is strained by +3.3% and −3.7% in the plane and +0.3% along its normal", "values": {"electron_barrier_eV": 0.59, "hole_barrier_eV": 1.93, "work_of_separation_J_per_m2": 1.12, "shortest_distance_across_A": 2.39, "interface_dipole_eV": 0.11}, "standard_errors": {}, "definitions": {"electron_barrier_eV": "The substrate's conduction edge less the Fermi level.", "hole_barrier_eV": "The Fermi level less the substrate's valence edge.", "work_of_separation_J_per_m2": "The energy to part the interface into two relaxed slabs, with the film still strained.", "shortest_distance_across_A": "The shortest distance between an atom of the substrate and one of the film.", "interface_dipole_eV": "How far joining raises the film's levels against the substrate's, from where a common vacuum level puts them."}, "search": ["the learned potential PET-MAD, with D3's dispersion, relaxed 32 placings, and has a work of separation of 1.04 J/m² for this one", "ZnO ends, before relaxing and in one cell of its face, in Zn₂O₂, Zn₂O₂ at 1.6 Å"], "other_endings": [], "bonding": "shortest distance across 2.39 Å (Au–O, the film's atom first); contacts within 1.17 times their covalent radii and 0.7 Å of both atoms' shortest: Au–Zn 13.7 per nm² at 2.63–2.95 Å", "structure": {"cell_A": [[5.202, 0.0, 0.0], [0.0, 5.598, 0.0], [0.0, 0.0, 46.08]], "symbols": "Zn Zn O O Zn Zn O O Zn Zn O O Zn Zn O O Zn Zn O O Zn Zn O O Zn Zn O O Zn Zn O O Zn Zn O O Zn Zn O O Zn Zn O O Zn Zn O O Zn Zn O O Zn Zn O O Au Au Au Au Au Au Au Au Au Au Au Au Au Au Au Au Au Au Au Au", "substrate_atoms": 56, "positions_from_the_learned_potential_A": [[5.06, 0.71, 6.87], [2.47, 4.9, 6.87], [3.24, 0.98, 6.63], [0.64, 4.63, 6.63], [5.2, 3.69, 8.2], [2.6, 1.91, 8.2], [3.23, 3.76, 8.25], [0.63, 1.84, 8.25], [5.19, 0.92, 9.88], [2.59, 4.68, 9.88], [3.22, 0.95, 9.84], [0.62, 4.65, 9.84], [0.0, 3.73, 11.47], [2.6, 1.87, 11.47], [3.23, 3.73, 11.47], [0.63, 1.87, 11.47], [0.0, 0.93, 13.08], [2.6, 4.66, 13.08], [3.23, 0.93, 13.08], [0.63, 4.66, 13.08], [0.0, 3.73, 14.7], [2.6, 1.87, 14.7], [3.23, 3.73, 14.7], [0.63, 1.87, 14.7], [0.0, 0.93, 16.31], [2.6, 4.66, 16.31], [3.23, 0.93, 16.31], [0.63, 4.66, 16.31], [0.0, 3.73, 17.93], [2.6, 1.87, 17.93], [3.23, 3.73, 17.93], [0.63, 1.87, 17.93], [0.0, 0.93, 19.55], [2.6, 4.66, 19.55], [3.23, 0.93, 19.55], [0.63, 4.66, 19.55], [0.0, 3.73, 21.16], [2.6, 1.87, 21.16], [3.23, 3.73, 21.16], [0.63, 1.87, 21.16], [0.0, 0.93, 22.77], [2.6, 4.66, 22.77], [3.23, 0.93, 22.77], [0.63, 4.67, 22.77], [5.2, 3.73, 24.37], [2.6, 1.86, 24.38], [3.22, 3.72, 24.38], [0.62, 1.87, 24.38], [5.19, 0.94, 26.0], [2.59, 4.65, 26.0], [3.23, 0.9, 25.99], [0.63, 4.69, 25.98], [5.18, 3.73, 27.53], [2.58, 1.86, 27.54], [3.25, 3.67, 27.53], [0.65, 1.92, 27.53], [1.51, 3.48, 39.45], [3.23, 3.48, 37.02], [2.35, 4.88, 34.64], [1.45, 3.47, 32.25], [3.12, 3.53, 29.89], [1.51, 0.68, 39.45], [3.23, 0.68, 37.02], [2.35, 2.09, 34.64], [1.43, 0.68, 32.28], [3.13, 0.69, 29.84], [4.12, 4.88, 39.45], [0.63, 4.88, 37.02], [4.95, 0.69, 34.64], [4.03, 4.89, 32.28], [0.53, 4.86, 29.85], [4.12, 2.08, 39.45], [0.63, 2.08, 37.02], [4.95, 3.49, 34.64], [4.05, 2.09, 32.25], [0.51, 2.03, 29.89]], "relaxed_positions_A": [[5.06, 0.71, 6.87], [2.47, 4.9, 6.87], [3.24, 0.98, 6.63], [0.64, 4.63, 6.63], [5.2, 3.69, 8.2], [2.6, 1.91, 8.2], [3.23, 3.76, 8.25], [0.63, 1.84, 8.25], [5.19, 0.92, 9.88], [2.59, 4.68, 9.88], [3.22, 0.95, 9.84], [0.62, 4.65, 9.84], [0.0, 3.73, 11.47], [2.6, 1.87, 11.47], [3.23, 3.73, 11.47], [0.63, 1.87, 11.47], [0.0, 0.93, 13.08], [2.6, 4.66, 13.08], [3.23, 0.93, 13.08], [0.63, 4.66, 13.08], [0.0, 3.73, 14.7], [2.6, 1.87, 14.7], [3.23, 3.73, 14.7], [0.63, 1.87, 14.7], [0.0, 0.93, 16.31], [2.6, 4.66, 16.31], [3.23, 0.93, 16.31], [0.63, 4.66, 16.31], [0.0, 3.73, 17.93], [2.6, 1.87, 17.93], [3.23, 3.73, 17.93], [0.63, 1.87, 17.93], [0.0, 0.93, 19.55], [2.6, 4.66, 19.55], [3.23, 0.93, 19.55], [0.63, 4.66, 19.55], [0.0, 3.73, 21.16], [2.6, 1.87, 21.16], [3.23, 3.73, 21.16], [0.63, 1.87, 21.16], [-0.0, 0.93, 22.77], [2.6, 4.66, 22.77], [3.23, 0.93, 22.77], [0.63, 4.67, 22.78], [5.2, 3.73, 24.38], [2.6, 1.86, 24.38], [3.23, 3.72, 24.38], [0.63, 1.87, 24.38], [5.2, 0.94, 26.01], [2.6, 4.65, 26.01], [3.24, 0.9, 25.98], [0.64, 4.69, 25.98], [5.2, 3.74, 27.54], [2.6, 1.85, 27.54], [3.28, 3.66, 27.52], [0.68, 1.93, 27.52], [1.54, 3.48, 39.42], [3.26, 3.48, 36.98], [2.38, 4.89, 34.6], [1.43, 3.48, 32.24], [3.08, 3.52, 29.9], [1.54, 0.68, 39.42], [3.26, 0.68, 36.98], [2.38, 2.09, 34.6], [1.45, 0.68, 32.26], [3.11, 0.7, 29.85], [4.14, 4.88, 39.42], [0.66, 4.88, 36.98], [4.98, 0.69, 34.6], [4.05, 4.9, 32.26], [0.51, 4.87, 29.85], [4.14, 2.08, 39.42], [0.66, 2.08, 36.98], [4.98, 3.49, 34.6], [4.04, 2.09, 32.24], [0.48, 2.05, 29.9]], "largest_force_eV_per_A": 0.019}, "notes_on_the_results": {"known_limit": "Against measurements of liquid metals on crystals with a gap, this method's works of separation did worse than predicting no change. They are those of ideal, clean faces, and can be many times the measured ones, above all on diamond, SiC and nitrides. "}, "run_times": ["structure search with the learned potential PET-MAD and D3 (76 atoms): 166 s on 16 vCPUs (AMD EPYC).", "r²SCAN+rVV10 potentials and edges of a bulk crystal in our DFT code (4 atoms): 4 s on 16 vCPUs (AMD EPYC).", "HSE06 band edges of a bulk crystal in our DFT code (4 atoms): 13 s on 16 vCPUs (Intel Xeon).", "r²SCAN+rVV10 relaxation of a slab in our DFT code, 3 runs (20 to 76 atoms): 35 to 201 s each on 16 vCPUs (AMD EPYC).", "r²SCAN+rVV10 single point of a slab in our DFT code, 3 runs (20 to 76 atoms): 19 to 148 s each on 16 vCPUs (AMD EPYC)."]}